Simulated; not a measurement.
{"formula": "Na4MgTeO6", "space_group": "C2", "property": "orbital make-up of the electronic states", "method": {"name": "r²SCAN, with Löwdin's projections of the states", "program": "our DFT code", "known_error": "In our tests on 61 crystals, our DFT code and VASP agreed within 0.05 eV on a centre and 1 point on a share nine times in ten, but another choice of orbitals often changes a share by 10 to 60% of itself, and typically moves a centre by 0.1 eV, or by 0.3 for an early metal's d and 0.7 for a metal's p."}, "notes": ["Our DFT code projects the states on free atoms' orbitals, made orthogonal by Löwdin's method, and our own script averages over energy, so counts and shares are approximate.", "A shell's centre is the mean energy of the middle 80% of its filled states, over all its element's atoms, and its marks are the means around their 10% and 90% points. Its count includes its share of the bonds, so a formally empty shell has one too.", "What a shell has below the lowest energy that is counted, as in the 2s bands of N, O and F, is left out, so its count can be short.", "Energies are from the valence-band top, and states are counted down to −12 eV, or −17 for Te 5s. A shell may have gaps between its marks, so its centre is a mean and needn't be a level. Weight in a distant band can pull a mark far out, and the centre too.", "The shares of the highest filled and the lowest empty state are means over any states that are degenerate with them. Those within 0.3 eV can differ, since a flatter band nearby can outweigh that state.", "These states are calculated without spin–orbit coupling, which would split Te 5p.", "The remaining notes are on the crystal's structure and ground state.", "The gap in r²SCAN is typically 20 to 30% too narrow, by our tests."], "caution": "Some of these results are doubtful; see the notes after them.", "values": {"filled_shells": {"Te 5s": {"electrons_per_atom": 0.7, "centre_eV": -8.48, "lower_mark_eV": -8.6, "upper_mark_eV": -8.4}, "Te 5p": {"electrons_per_atom": 1.3, "centre_eV": -4.41, "lower_mark_eV": -4.6, "upper_mark_eV": -4.2}, "O 2p": {"electrons_per_atom": 5.2, "centre_eV": -1.52, "lower_mark_eV": -4.3, "upper_mark_eV": -0.2}}, "shares_within_0.3_eV_of_the_valence_band_top_percent": {"O 2p": 98, "the rest": 2}, "shares_within_0.3_eV_of_the_conduction_band_bottom_percent": {"O 2p": 29, "Te 5s": 15, "the rest": 55}, "shares_of_the_highest_filled_state_percent": {"O 2p": 99, "the rest": 1}, "shares_of_the_lowest_empty_state_percent": {"O 2p": 25, "Te 5s": 14, "the rest": 61}}, "structure": {"cell": {"a": 5.449, "b": 9.397, "c": 5.67, "beta": 109.25}, "sites": [["Na", "2a", 0, 0, 0], ["Na", "2a", 0, 0.3177, 0], ["Na", "2a", 0, 0.6637, 0], ["Na", "2b", 0, 0.1597, 0.5], ["Mg", "2b", 0, 0.8273, 0.5], ["Te", "2b", 0, 0.4927, 0.5], ["O", "4c", 0.2001, 0.6477, 0.7077], ["O", "4c", 0.225, 0.4811, 0.296], ["O", "4c", 0.2361, 0.351, 0.709]], "relaxed_in": "r²SCAN", "starting_structure": "a guess, made by putting other elements into another crystal's structure, and relaxing or resizing it with learned potentials"}, "ground_state": {"method": "r²SCAN", "program": "our DFT code", "energy_above_hull_meV_per_atom": 0, "magnetic_order": "none"}, "notes_on_the_results": {"notes": ["The rest of the states lies in shells that aren't named, such as most elements' outer s, or in no orbital, as between the atoms. At the conduction-band bottom it is so large that the named shells are a poor description. Most metals' empty p shells aren't projected on, so their neighbours' counts and shares take in part of that weight."]}, "run_times": {"this_property": ["Our DFT code, r²SCAN single point with density of states (12 atoms, 180 k-points, 1,584-point k-mesh for the density of states): 35 s on 16 vCPUs (AMD EPYC)."]}}